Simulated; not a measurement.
{"formula": "CaNb2S4", "space_group": "Pbcm", "property": "elastic stiffness", "method": {"name": "r²SCAN, from the stresses under strains of about 1% with the atoms relaxed, at 0 K", "program": "dft", "known_error": "In our tests of r²SCAN on semiconductors and insulators without moments, the bulk modulus was typically 6% from the measured one (167 crystals), and the shear modulus 4%, mostly too high (57)."}, "notes": ["The constants are the independent ones, in Voigt's notation, with x along a and y in the plane of a and b.", "The first three moduli are a polycrystal's, as Hill's means of Reuss's and Voigt's bounds, and they give the sound speeds and the Debye temperature. The hydrostatic bulk modulus is a single crystal's, in the limit of zero pressure. The minimum conductivity is Cahill's estimate of what vibrations alone would carry in the same solid fully disordered, at high temperature, and isn't the crystal's.", "An elastically stable crystal can still have unstable vibrations."], "structure": {"cell": {"a": 5.851, "b": 14.197, "c": 6.751}, "sites": [["Ca", "4d", 0.1826, 0.0025, 0.25], ["Nb", "4c", 0.3366, 0.25, 0], ["Nb", "4d", 0.1689, 0.7499, 0.25], ["S", "4d", 0.4949, 0.6401, 0.25], ["S", "4d", 0.5025, 0.8601, 0.25], ["S", "8e", 0.0002, 0.1397, 0.5006]], "relaxed_in": "r²SCAN", "starting_structure": "a guess, made by putting other elements into another crystal's structure, and relaxing or resizing it with learned potentials"}, "values": {"bulk_modulus_GPa": 86.9, "shear_modulus_GPa": 46.9, "young_modulus_GPa": 119, "poisson_ratio": 0.27, "elastically_stable": true, "elastic_constants_GPa": {"C11": 180, "C12": 41.9, "C13": 57.1, "C22": 152, "C23": 40.0, "C33": 177, "C44": 25.3, "C55": 61.5, "C66": 39.1}, "density_g_per_cm3": 4.19, "hydrostatic_bulk_modulus_GPa": 86.4, "bulk_modulus_bounds_GPa": [86.4, 87.5], "shear_modulus_bounds_GPa": [43.9, 49.9], "universal_anisotropy_index": 0.69, "bulk_over_shear_modulus": 1.85, "young_moduli_along_x_y_z_GPa": [155, 138, 154], "linear_compressibilities_along_x_y_z_per_TPa": [3.36, 4.72, 3.49], "longitudinal_sound_speed_km_per_s": 5.97, "transverse_sound_speed_km_per_s": 3.34, "mean_sound_speed_km_per_s": 3.72, "debye_temperature_K": 408, "minimum_lattice_thermal_conductivity_W_per_m_K": 0.95}, "ground_state": {"method": "r²SCAN", "program": "dft", "energy_above_hull_meV_per_atom": 0, "magnetic_order": "none"}, "notes_on_the_results": {"notes": ["The remaining notes are on the crystal's structure and ground state.", "At its size, the gap in r²SCAN is typically 20 to 40% too narrow, by our tests, and can be under half the real one."]}, "run_times": {"this_property": ["r²SCAN relaxation in a fixed cell for the elastic constants, 7 runs (28 atoms, 100 k-points): from 25 s (3 steps) to 50 s (4 steps) on 16 vCPUs (AMD EPYC), summing to 5.0 min."]}}